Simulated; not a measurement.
{"solid": "HfP2", "about": "A crystal that was calculated as a possible film or rival in conductors' atomic layer deposition. It may be unstable, or no solid at these temperatures. It was relaxed from a database's structure, with no shaking. No other forms were searched, so this needn't be the lowest or the usual one.", "method": "Plane-wave PAW DFT, with no Hubbard U or spin–orbit coupling. rev-vdW-DF2 made the structures, and the other functionals are single points on those. Each energy had a search for lower electronic states, and is extrapolated to no smearing. optB88-vdW is close kin to rev-vdW-DF2, so their agreement shows little, and RPBE has no dispersion, which leaves layered and molecular crystals strained or unbound. Every functional's thermal terms come from rev-vdW-DF2's harmonic phonons (by phonopy), at a fixed volume, with no electronic, magnetic or configurational entropy. Melting, sublimation and other changes of phase are ignored.", "lab_check": "This sort of solid hasn't been checked against measurements here.", "formation_in_eV_an_atom": {"from": "solid Hf and black phosphorus", "static_energy": {"rev-vdW-DF2": -0.976, "r²SCAN+rVV10": -1.045, "optB88-vdW": -0.943, "RPBE": -0.911}, "agreement_on_that": "The methods agree on the sign, and range over 0.13 eV an atom, or 14% of their mean.", "enthalpy_at_298_K": {"rev-vdW-DF2": -0.976, "r²SCAN+rVV10": -1.045, "optB88-vdW": -0.943, "RPBE": -0.911}, "free_energy_at_200_°C": {"rev-vdW-DF2": -0.955, "r²SCAN+rVV10": -1.025, "optB88-vdW": -0.922, "RPBE": -0.891}, "free_energy_at_300_°C": {"rev-vdW-DF2": -0.951, "r²SCAN+rVV10": -1.02, "optB88-vdW": -0.918, "RPBE": -0.886}, "free_energy_at_400_°C": {"rev-vdW-DF2": -0.947, "r²SCAN+rVV10": -1.016, "optB88-vdW": -0.913, "RPBE": -0.882}}, "in_rev-vdW-DF2": {"space_group": "Pnma (62)", "volume_in_Å³_an_atom": 16.41, "shortest_distances_in_Å": {"Hf–P": 2.671, "P–P": 2.368}, "structure": {"cell": {"a_Å": 6.48, "b_Å": 3.506, "c_Å": 8.665, "alpha": 90.0, "beta": 90.0, "gamma": 90.0}, "fractional_positions": "Hf 0.7775 0.2500 0.3364; Hf 0.2775 0.2500 0.1636; Hf 0.2225 0.7500 0.6636; Hf 0.7225 0.7500 0.8364; P 0.3893 0.2500 0.4603; P 0.8893 0.2500 0.0397; P 0.6107 0.7500 0.5397; P 0.1107 0.7500 0.9603; P 0.4093 0.2500 0.8564; P 0.9093 0.2500 0.6436; P 0.5907 0.7500 0.1436; P 0.0907 0.7500 0.3564"}, "phonons": {"atoms_in_the_supercell": 48, "highest_in_cm⁻¹_with_no_LO–TO_splitting": 397, "zero_point_energy_in_eV_an_atom": 0.043, "entropy_at_298_K_in_J/K_a_mole_of_formula_units": 78.4}}, "run_times": ["rev-vdW-DF2 relaxation of a crystal (12 atoms): 29 s on 16 vCPUs (Intel Xeon).", "rev-vdW-DF2 single point, with a search for lower electronic states (12 atoms): 68 s on 16 vCPUs (Intel Xeon).", "r²SCAN+rVV10 single point, with a search for lower electronic states (12 atoms): 56 s on 16 vCPUs (Intel Xeon).", "optB88-vdW single point, with a search for lower electronic states (12 atoms): 75 s on 16 vCPUs (Intel Xeon).", "RPBE single point, with a search for lower electronic states (12 atoms): 23 s on 16 vCPUs (AMD EPYC).", "rev-vdW-DF2 forces for phonopy's finite displacements, in the DFT code (48 atoms): 443 s on 16 vCPUs (Intel Xeon)."]}